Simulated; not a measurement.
{"formula": "Y3Ni4In4", "space_group": "Immm", "property": "orbital make-up of the electronic states", "method": {"name": "r²SCAN, with Löwdin's projections of the states", "program": "our DFT code", "known_error": "In our tests on 61 crystals, our DFT code and VASP agreed within 0.05 eV on a centre and 1 point on a share nine times in ten, but another choice of orbitals often changes a share by 10 to 60% of itself, and typically moves a centre by 0.1 eV, or by 0.3 for an early metal's d and 0.7 for a metal's p."}, "notes": ["Our DFT code projects the states on free atoms' orbitals, made orthogonal by Löwdin's method, and our own script averages over energy, so counts and shares are approximate.", "A shell's centre is the mean energy of the middle 80% of its filled states, over all its element's atoms, and its marks are the means around their 10% and 90% points. Its count includes its share of the bonds, so a formally empty shell has one too.", "Energies are from the Fermi level, and states are counted down to −12 eV, or −17 for Y 4d, In 5s and In 5p. A shell may have gaps between its marks, so its centre is a mean and needn't be a level. Weight in a distant band can pull a mark far out, and the centre too.", "Densities of states are of both spins, and are converged to about 5%, except beside narrow peaks and in dips. Those at the Fermi level are averaged over about 0.1 eV, so beside a steep edge they take in its tail.", "The rest of the states lies in shells that aren't named, such as most elements' outer s, or in no orbital, as between the atoms. Most metals' empty p shells aren't projected on, so their neighbours' counts and shares take in part of that weight.", "The d shell of Y is wide enough to take in part of the neighbours' states, so its weight in the filled states and at the Fermi level can be too high.", "These states are calculated without spin–orbit coupling, which would split In 5p."], "values": {"filled_shells": {"Y 4d": {"electrons_per_atom": 2.1, "centre_eV": -2.17, "lower_mark_eV": -5.4, "upper_mark_eV": -0.3}, "Ni 3d": {"electrons_per_atom": 8.9, "centre_eV": -1.65, "lower_mark_eV": -2.5, "upper_mark_eV": -0.9}, "In 5s": {"electrons_per_atom": 1.1, "centre_eV": -6.03, "lower_mark_eV": -8.5, "upper_mark_eV": -2.2}, "In 5p": {"electrons_per_atom": 2.3, "centre_eV": -2.95, "lower_mark_eV": -6.5, "upper_mark_eV": -0.5}}, "states_at_the_fermi_level_per_eV_per_atom": 0.67, "mean_states_per_eV_per_atom_in_ranges_from_the_fermi_level": {"−1.5 to 0 eV": 1.17, "−0.3 to 0 eV": 0.64, "0 to 0.3 eV": 0.69, "0 to 1.5 eV": 0.53}, "shares_at_the_fermi_level_percent": {"Y 4d": 34, "Ni 3d": 26, "In 5p": 25, "In 5s": 2, "the rest": 13}, "states_at_the_fermi_level_per_eV_per_atom_of_its_element": {"Y 4d": 0.83, "Ni 3d": 0.48, "In 5s": 0.045, "In 5p": 0.46}}, "structure": {"cell": {"a": 3.885, "b": 7.72, "c": 14.409}, "sites": [["Y", "2a", 0, 0, 0], ["Y", "4j", 0.5, 0, 0.3841], ["Ni", "4h", 0, 0.1788, 0.5], ["Ni", "4i", 0, 0, 0.2308], ["In", "8l", 0, 0.3057, 0.3316]], "relaxed_in": "r²SCAN", "starting_structure": "a guess, made by putting other elements into a known structure and scaling its cell"}, "ground_state": {"method": "r²SCAN", "program": "our DFT code", "energy_above_hull_meV_per_atom": 98, "magnetic_order": "none"}, "notes_on_the_results": {"notes": ["Within 1.5 eV of the Fermi level the density of states, per eV and atom and averaged over about 0.1 eV, is highest (3.70) at the lower end of that range. Within 1.5 eV of the Fermi level it is lowest (0.39) at +1.25 eV."]}, "run_times": {"this_property": ["Our DFT code, r²SCAN single point with density of states (11 atoms, 10×10×10 k-mesh, 18×18×18 k-mesh for the density of states): 2.0 min on 16 vCPUs (AMD EPYC)."]}}